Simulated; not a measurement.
{"series": "Wet etching by F⁻, with 3 further water molecules: Si–H on cages cut from silicon", "what_changes": "the site", "about": "These values are gathered from the members' own records, and the series may have further members that aren't given here. A pair of members is compared in the methods that have both. The methods disagree on it if two put it in opposite orders, each by more than any stated margin, and it's otherwise too close to tell if one is within that margin. Signs are counted likewise. A percentage is null where the mean size is within the margin. Agreement between methods doesn't show that they're right.", "quantities": [{"quantity": "the free-energy barrier at 25 °C, in kJ/mol, as the largest rise from the separate reactants, their complex or an intermediate", "methods_and_checks": ["Each cluster is a free molecule, whose name gives the bond that breaks after a dash, or as atoms 1 and 2 of its SMILES, and one step's rate isn't a film's etch rate. The functionals' values are def2-TZVPD single points by PySCF 2.15.1, in SMD water unless another continuum is named, on B3LYP-D4's structures, which a learned potential proposed, and with B3LYP-D4's vibrations. Any CCSD(T) is Psi4 1.11's DLPNO, with MP2's correction to the basis limit and ωB97M-V's solvation. The separate reactants are the cluster alone, and the etchant with its waters, each at 1 mol/L but for water, which is pure. Every method's barrier is along the path whose top is the lowest found by ωB97M-V, though it may start from a minimum beside that path, and every method's highest free energy is on that same path, which needn't be the lowest by the other methods. These calculations missed their check against measurements. ωB97M-V's barriers are 13 kJ/mol (17%) off on average for molecules in water, and order 49 of 53 clearly different pairs rightly, but its differences are about as far off as the measured ones are large. Against films' etch rates it's 27 kJ/mol (30%) off for Si, Ge and their compounds, and 44 (54%) too low for metals' oxides. It orders only 24 of 35 clear pairs of films rightly, and wrongly makes nitride faster than silica in dilute HF, and Ge slower than Si in H₂O₂."], "members": [{"member": "Si–H at a corner of a ten-atom cage cut from silicon and capped with H, as on a (111) face", "note": "Associative.", "ωB97M-V": 137.5, "PBE0-D3(BJ)": 139.3, "r²SCAN-D4": 130.1, "LC-ωPBE-D3(BJ)": 147.8, "ωB97M-V in C-PCM": 141.2}, {"member": "SiH–H on an edge of a ten-atom cage cut from silicon and capped with H, as on a (100) face", "note": "Associative.", "ωB97M-V": 118.3, "PBE0-D3(BJ)": 113.4, "r²SCAN-D4": 103.1, "LC-ωPBE-D3(BJ)": 121.7, "ωB97M-V in C-PCM": 118.8}, {"member": "Si(OH)–H on an edge of a ten-atom cage cut from silicon and capped with H, as on a (100) face", "note": "Associative.", "ωB97M-V": 86.4, "PBE0-D3(BJ)": 80.1, "r²SCAN-D4": 66.7, "LC-ωPBE-D3(BJ)": 92.8, "ωB97M-V in C-PCM": 80.0}, {"member": "Si–H on the dimer of a nine-atom cage cut from Si(100) and capped with H", "note": "Associative.", "ωB97M-V": 138.4, "PBE0-D3(BJ)": 130.6, "r²SCAN-D4": 116.6, "LC-ωPBE-D3(BJ)": 147.2, "ωB97M-V in C-PCM": 137.1}], "agreement": {"margin": 4.0, "all methods": {"on_each_member's_sign": {"agree": 4, "disagree": 0}, "on_each_pair's_order": {"agree": 5, "disagree": 0, "too_close_to_tell": 1}}, "PBE0-D3(BJ) against ωB97M-V": {"on_each_member's_sign": {"agree": 4, "disagree": 0}, "on_each_pair's_order": {"agree": 5, "disagree": 0, "too_close_to_tell": 1}, "mean_difference": -4.3, "mean_absolute_difference_as_percent_of_the_mean_size": 4.3, "mean_absolute_difference_in_changes_between_members_as_percent_of_their_mean_size": 17.2}, "r²SCAN-D4 against ωB97M-V": {"on_each_member's_sign": {"agree": 4, "disagree": 0}, "on_each_pair's_order": {"agree": 5, "disagree": 0, "too_close_to_tell": 1}, "mean_difference": -16.0, "mean_absolute_difference_as_percent_of_the_mean_size": 13.3, "mean_absolute_difference_in_changes_between_members_as_percent_of_their_mean_size": 27.2}, "LC-ωPBE-D3(BJ) against ωB97M-V": {"on_each_member's_sign": {"agree": 4, "disagree": 0}, "on_each_pair's_order": {"agree": 5, "disagree": 0, "too_close_to_tell": 1}, "mean_difference": 7.22, "mean_absolute_difference_as_percent_of_the_mean_size": 6.0, "mean_absolute_difference_in_changes_between_members_as_percent_of_their_mean_size": 13.2}, "ωB97M-V in C-PCM against ωB97M-V": {"on_each_member's_sign": {"agree": 4, "disagree": 0}, "on_each_pair's_order": {"agree": 5, "disagree": 0, "too_close_to_tell": 1}, "mean_difference": -0.875, "mean_absolute_difference_as_percent_of_the_mean_size": 2.5, "mean_absolute_difference_in_changes_between_members_as_percent_of_their_mean_size": 18.3}}}, {"quantity": "the path's highest free energy above the separate reactants at 25 °C, in kJ/mol", "methods_and_checks": ["Each cluster is a free molecule, whose name gives the bond that breaks after a dash, or as atoms 1 and 2 of its SMILES, and one step's rate isn't a film's etch rate. The functionals' values are def2-TZVPD single points by PySCF 2.15.1, in SMD water unless another continuum is named, on B3LYP-D4's structures, which a learned potential proposed, and with B3LYP-D4's vibrations. Any CCSD(T) is Psi4 1.11's DLPNO, with MP2's correction to the basis limit and ωB97M-V's solvation. The separate reactants are the cluster alone, and the etchant with its waters, each at 1 mol/L but for water, which is pure. Every method's barrier is along the path whose top is the lowest found by ωB97M-V, though it may start from a minimum beside that path, and every method's highest free energy is on that same path, which needn't be the lowest by the other methods. These calculations missed their check against measurements. ωB97M-V's barriers are 13 kJ/mol (17%) off on average for molecules in water, and order 49 of 53 clearly different pairs rightly, but its differences are about as far off as the measured ones are large. Against films' etch rates it's 27 kJ/mol (30%) off for Si, Ge and their compounds, and 44 (54%) too low for metals' oxides. It orders only 24 of 35 clear pairs of films rightly, and wrongly makes nitride faster than silica in dilute HF, and Ge slower than Si in H₂O₂."], "members": [{"member": "Si–H at a corner of a ten-atom cage cut from silicon and capped with H, as on a (111) face", "ωB97M-V": 137.5, "PBE0-D3(BJ)": 139.3, "r²SCAN-D4": 130.1, "LC-ωPBE-D3(BJ)": 147.8, "ωB97M-V in C-PCM": 141.2}, {"member": "SiH–H on an edge of a ten-atom cage cut from silicon and capped with H, as on a (100) face", "ωB97M-V": 118.3, "PBE0-D3(BJ)": 113.4, "r²SCAN-D4": 103.1, "LC-ωPBE-D3(BJ)": 121.7, "ωB97M-V in C-PCM": 118.8}, {"member": "Si(OH)–H on an edge of a ten-atom cage cut from silicon and capped with H, as on a (100) face", "ωB97M-V": 86.4, "PBE0-D3(BJ)": 80.1, "r²SCAN-D4": 66.7, "LC-ωPBE-D3(BJ)": 92.8, "ωB97M-V in C-PCM": 80.0}, {"member": "Si–H on the dimer of a nine-atom cage cut from Si(100) and capped with H", "ωB97M-V": 138.4, "PBE0-D3(BJ)": 130.6, "r²SCAN-D4": 116.6, "LC-ωPBE-D3(BJ)": 147.2, "ωB97M-V in C-PCM": 137.1}], "agreement": {"margin": 4.0, "all methods": {"on_each_member's_sign": {"agree": 4, "disagree": 0}, "on_each_pair's_order": {"agree": 5, "disagree": 0, "too_close_to_tell": 1}}, "PBE0-D3(BJ) against ωB97M-V": {"on_each_member's_sign": {"agree": 4, "disagree": 0}, "on_each_pair's_order": {"agree": 5, "disagree": 0, "too_close_to_tell": 1}, "mean_difference": -4.3, "mean_absolute_difference_as_percent_of_the_mean_size": 4.3, "mean_absolute_difference_in_changes_between_members_as_percent_of_their_mean_size": 17.2}, "r²SCAN-D4 against ωB97M-V": {"on_each_member's_sign": {"agree": 4, "disagree": 0}, "on_each_pair's_order": {"agree": 5, "disagree": 0, "too_close_to_tell": 1}, "mean_difference": -16.0, "mean_absolute_difference_as_percent_of_the_mean_size": 13.3, "mean_absolute_difference_in_changes_between_members_as_percent_of_their_mean_size": 27.2}, "LC-ωPBE-D3(BJ) against ωB97M-V": {"on_each_member's_sign": {"agree": 4, "disagree": 0}, "on_each_pair's_order": {"agree": 5, "disagree": 0, "too_close_to_tell": 1}, "mean_difference": 7.22, "mean_absolute_difference_as_percent_of_the_mean_size": 6.0, "mean_absolute_difference_in_changes_between_members_as_percent_of_their_mean_size": 13.2}, "ωB97M-V in C-PCM against ωB97M-V": {"on_each_member's_sign": {"agree": 4, "disagree": 0}, "on_each_pair's_order": {"agree": 5, "disagree": 0, "too_close_to_tell": 1}, "mean_difference": -0.875, "mean_absolute_difference_as_percent_of_the_mean_size": 2.5, "mean_absolute_difference_in_changes_between_members_as_percent_of_their_mean_size": 18.3}}}]}